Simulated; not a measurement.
{"property": "how strain changes a point defect's energies", "host": "monoclinic ZrO2", "formula": "ZrO2", "defect": "Mg on a site of Zr paired with Y on a site of Zr", "symbol": "Mg_Zr–Y_Zr", "method": "Plane-wave PAW DFT, in a supercell of 144 sites with one k-point away from Γ, Gaussian smearing of 0.01 eV and no symmetry, at 0 K and without vibrations, dispersion or spin–orbit coupling. Each charge starts from its own lowest site, structure and spin, which a search of many sites, rebonded shapes and random moves had found in r²SCAN and HSE06, without strain and with an older build. HSE06 relaxed the atoms to 0.005 eV/Å without strain, and to 0.01 at each strain of the series. DD-r²SCAN and r²SCAN each moved the atoms again, without strain. Each method has its own lattice and elastic constants, and its cutoff's middle is 510 eV in HSE06, 570 eV in DD-r²SCAN and 570 eV in r²SCAN. DD-r²SCAN is a dielectric-dependent global hybrid on r²SCAN, whose 20.6% of exact exchange is the inverse of r²SCAN's optical permittivity. Each relaxed cell was searched for lower electronic states, with an open shell's net spin held. A strained one starts from the unstrained structure and magnetic order, so another form may come lower under strain. Dipoles come from the stress less the perfect supercell's, averaged over the defect's own symmetry. Charged formation energies have Kumagai and Oba's correction, with r²SCAN's static permittivity and its slope in the strain. Their dipoles take the band edge's own slope, in place of the program's estimated offset.", "known_error": "Against measurements, and as a share of their mean size, HSE06 missed the volumes of 12 dopants in Si, Ge, GaAs and diamond by 20% on average, the pressure shifts of 16 levels in Si, Ge, GaAs and InP by 19%, and the traceless dipoles of 6 defects in Si and diamond by 26%, with every clear sign right. Most of those levels' shifts are largely the band's own. No other host was checked, and so no oxide or nitride.", "definitions": "Strain and stress are positive in tension. The conventional cell's a lies along x and its b in the plane of x and y, and tensors are listed as xx, yy, zz, yz, xz and xy. The elastic dipole is minus the formation energy's slope in the strain, with the atoms' chemical potentials fixed. The relaxation volume is that energy's slope in the pressure, where 1 Å³ is 6.24 meV/GPa. It's the crystal's change of volume at a fixed number of sites. An atom's listed neighbours are only its nearest, and may leave out bonds that are over about a tenth longer. A charged defect's values depend on where its electrons go, and have the Fermi level tied to the valence band's top unless they name the conduction band. Where a strain splits either edge, dipoles and slopes take its mean, while the series takes the highest valence state and the lowest conduction one. Under biaxial strain the crystal is a film on the named plane with a free face, and under uniaxial stress a bar along the named direction with free sides, both by linear elasticity. The values hold only for the printed form and its copies under the host's symmetry. Any form on an unlike site or along an unlike bond wasn't strained, though it can lie close in energy and have slopes of the other sign.", "notes": ["At the charge -3: In the search this pair lay above its separated parts at every Fermi level, so it isn't bound, and would last only while they can't move.", "By the search it can also take the charge +1 and +2, at which it wasn't strained.", "All the methods share a supercell and k-point that needn't have the host's symmetry. Where an unpaired electron has nearly equal orbitals to choose from, that can pick one or turn the dipole."], "host_crystal": {"space_group": "P2_1/c", "a_b_c_Å": {"HSE06": [5.15, 5.197, 5.323], "DD-r²SCAN": [5.135, 5.199, 5.305], "r²SCAN": [5.153, 5.225, 5.33]}, "β_in_HSE06_degrees": 99.6, "volume_per_atom_Å3": {"HSE06": 11.71, "DD-r²SCAN": 11.65, "r²SCAN": 11.8}, "bulk_modulus_GPa": {"HSE06": 203, "DD-r²SCAN": 185, "r²SCAN": 176}, "elastic_constants_in_HSE06_GPa": {"C11": 344, "C12": 177, "C13": 107, "C15": 45, "C22": 393, "C23": 170, "C25": -6, "C33": 293, "C35": 1, "C44": 87, "C46": -10, "C55": 92, "C66": 130}, "band_gap_eV": {"HSE06": 5.3, "DD-r²SCAN": 6.02, "r²SCAN": 4.15}, "gap_under_pressure_meV_per_GPa": {"HSE06": -3.6, "DD-r²SCAN": 1.9, "r²SCAN": 0.8}, "dipole_to_add_per_unit_charge_for_the_conduction_band_in_HSE06_eV": [0.1, 3.7, -3.5, 0.0, -2.1, 0.0]}, "states": [{"charge": 0, "net_spin_μB": 1, "structure_in_HSE06": {"point_group_within_0.04_Å": "1", "in_words": "One Mg has 6 O at 1.98 to 2.28 Å, and lies 0.35 Å from a site of Zr, which in the perfect crystal has 7 neighbours at a mean 2.15 Å. One Y has 7 O at 2.16 to 2.40 Å, and lies on a site of Zr, which in the perfect crystal has 7 neighbours at a mean 2.15 Å. The host's other largest moves are O by 0.91 Å, O by 0.86 Å and O by 0.37 Å. The largest moments, in μB, are 0.44 on O and 0.40 on O.", "nearest_atoms_Å": ["Mg 1.35 -0.07 1.13", "Y -1.34 0.07 -1.12", "O 1.92 1.21 2.53", "O -0.49 0.72 0.82", "O 2.33 1.25 -0.17", "O -0.01 1.57 -1.93", "O -2.05 -1.46 -2.59", "O 2.16 -1.42 2.71", "O -2.95 1.22 -0.11", "O 2.67 -1.45 -0.02", "O 0.07 -1.95 0.95", "O -2.47 1.18 -2.83", "O -2.55 -1.55 0.11", "O 0.06 -1.71 -0.33", "O 0.74 -1.62 -3.18"]}, "Bader_charges_and_volumes_in_HSE06": "Mg +1.76 e and 5.0 Å³; Y +2.25 e and 11.8 Å³; the perfect host's O -1.36 e and 12.7 Å³; the perfect host's Zr +2.73 e and 9.8 Å³", "elastic_dipole_eV": {"HSE06": [10.5, 4.6, 5.7, 0.1, 2.3, 3.5], "DD-r²SCAN": [11.3, 3.9, 7.4, 0.1, 1.9, 4.0], "r²SCAN": [10.8, 3.1, 6.1, 0.0, 2.3, 3.2]}, "relaxation_volume_Å3": {"HSE06": 5.6, "DD-r²SCAN": 7.4, "r²SCAN": 6.8}, "slopes_of_the_formation_energy": {"meV_per_%_of_biaxial_strain": {"(0 0 1)": {"HSE06": -87, "DD-r²SCAN": -70, "r²SCAN": -68}}, "meV_per_%_of_strain_under_uniaxial_stress": {"[1 0 0]": {"HSE06": -67, "DD-r²SCAN": -83, "r²SCAN": -79}}}}, {"charge": -1, "net_spin_μB": 0, "structure_in_HSE06": {"point_group_within_0.1_Å": "1", "in_words": "One Y has 6 O at 2.17 to 2.31 Å, and lies on a site of Zr, which in the perfect crystal has 7 neighbours at a mean 2.15 Å. One Mg has 7 O at 2.04 to 2.29 Å, and lies 0.25 Å from a site of Zr, which in the perfect crystal has 7 neighbours at a mean 2.15 Å. The host's other largest moves are O by 0.75 Å, O by 0.70 Å and O by 0.31 Å.", "nearest_atoms_Å": ["Y -0.24 -1.21 1.31", "Mg 0.24 1.21 -1.31", "O 0.83 2.54 0.11", "O -1.57 2.17 -1.70", "O -1.02 -0.43 -1.34", "O 1.28 2.57 -2.57", "O -2.09 -2.25 0.82", "O -1.52 0.40 2.00", "O 0.43 -2.72 2.76", "O 1.33 -0.03 0.27", "O -0.93 -0.12 -2.77", "O 1.70 -0.13 -2.42", "O 0.85 -2.78 0.03", "O 0.86 -0.09 3.00", "O -0.28 -0.31 -5.61"]}, "Bader_charges_and_volumes_in_HSE06": "Y +2.25 e and 12.0 Å³; Mg +1.77 e and 4.9 Å³", "elastic_dipole_eV": {"HSE06": [14.7, 1.9, 1.0, 2.4, 2.8, -1.5], "DD-r²SCAN": [16.6, 1.1, 4.4, 2.6, 1.9, -1.5], "r²SCAN": [16.0, 1.3, 4.2, 2.4, 2.0, -1.4]}, "relaxation_volume_Å3": {"HSE06": 4.8, "DD-r²SCAN": 7.9, "r²SCAN": 7.9}, "relaxation_volume_with_the_Fermi_level_at_the_conduction_band_Å3": {"HSE06": 5.4, "DD-r²SCAN": 7.6, "r²SCAN": 7.7}, "slopes_of_the_formation_energy": {"meV_per_%_of_biaxial_strain": {"(0 0 1)": {"HSE06": -145, "DD-r²SCAN": -126, "r²SCAN": -123}}, "meV_per_%_of_strain_under_uniaxial_stress": {"[1 0 0]": {"HSE06": -124, "DD-r²SCAN": -149, "r²SCAN": -141}}}}, {"charge": -3, "net_spin_μB": 0, "structure_in_HSE06": {"point_group_within_0.1_Å": "1", "in_words": "One Mg has 6 O at 2.03 to 2.28 Å, and lies on a site of Zr, which in the perfect crystal has 7 neighbours at a mean 2.15 Å. One Y has 7 O at 2.17 to 2.36 Å, and lies on a site of Zr, which in the perfect crystal has 7 neighbours at a mean 2.15 Å.", "nearest_atoms_Å": ["Y -0.18 1.45 1.34", "Mg 0.18 -1.45 -1.34", "O -1.52 -0.38 -1.60", "O -0.93 -3.02 -0.52", "O 1.01 -0.14 0.13", "O -0.54 -2.20 -3.22", "O -2.05 0.39 1.02", "O -1.42 3.10 2.13", "O 0.52 -0.05 2.85", "O 1.85 -2.64 -2.27", "O 1.39 0.08 -2.52", "O -1.00 2.23 -0.62", "O 1.45 2.67 0.32", "O 0.98 2.59 3.06"]}, "Bader_charges_and_volumes_in_HSE06": "Mg +1.77 e and 4.9 Å³; Y +2.25 e and 11.5 Å³", "elastic_dipole_eV": {"HSE06": [19.3, 7.7, 2.6, 0.0, 1.1, -2.1], "DD-r²SCAN": [20.7, 6.9, 6.1, 0.0, 0.7, -2.3], "r²SCAN": [19.5, 6.2, 5.5, 0.0, 0.9, -2.1]}, "relaxation_volume_Å3": {"HSE06": 7.7, "DD-r²SCAN": 10.6, "r²SCAN": 10.3}, "relaxation_volume_with_the_Fermi_level_at_the_conduction_band_Å3": {"HSE06": 9.4, "DD-r²SCAN": 9.7, "r²SCAN": 9.9}, "slopes_of_the_formation_energy": {"meV_per_%_of_biaxial_strain": {"(0 0 1)": {"HSE06": -240, "DD-r²SCAN": -212, "r²SCAN": -198}}, "meV_per_%_of_strain_under_uniaxial_stress": {"[1 0 0]": {"HSE06": -153, "DD-r²SCAN": -171, "r²SCAN": -160}}}}], "levels": [{"transition": "(0/-1)", "notes": ["These charges' lowest forms are different centres, on unlike sites, along unlike axes or with their parts exchanged. So this level and its shifts hold only if the defect can move from one to the other."], "above_the_valence_band_eV": {"HSE06": 1.12, "DD-r²SCAN": 1.44, "r²SCAN": 0.47}, "growth_of_its_distance_from_the_valence_band_meV_per_GPa": {"HSE06": -5, "DD-r²SCAN": 3, "r²SCAN": 7}, "growth_of_its_distance_from_the_conduction_band_meV_per_GPa": {"HSE06": 1, "DD-r²SCAN": -1, "r²SCAN": -6}}, {"transition": "(-1/-3)", "notes": ["These charges' lowest forms are different centres, on unlike sites, along unlike axes or with their parts exchanged. So this level and its shifts hold only if the defect can move from one to the other."], "above_the_valence_band_eV": {"HSE06": 1.63, "DD-r²SCAN": 1.92, "r²SCAN": 0.79}, "growth_of_its_distance_from_the_valence_band_meV_per_GPa": {"HSE06": 9, "DD-r²SCAN": 8, "r²SCAN": 7}, "growth_of_its_distance_from_the_conduction_band_meV_per_GPa": {"HSE06": -13, "DD-r²SCAN": -6, "r²SCAN": -7}}], "agreement_of_the_methods": "Each of the defect's volumes and slopes has 3 methods. Of the 15 that aren't close to zero, they differ on the sign of 2 (the shift of (0/-1) from the valence band and the shift of (0/-1) from the conduction band), and their range is a median 21% of the largest size. They differ on the order of the charges' volumes.", "series_in_HSE06": {"hydrostatic_pressure": {"volume_change_%": [-1.5, 0.0, 1.5], "pressure_GPa": [2.91, 0.0, -3.05], "band_gap_eV": [5.294, 5.296, 5.311], "charge_0": {"change_in_formation_energy_meV": [118, 0, -101], "mean_distance_from_Mg_to_its_3_nearest_O_Å": [2.018, 2.03, 2.041], "mean_distance_from_Y_to_its_7_nearest_O_Å": [2.266, 2.276, 2.286]}, "charge_-1": {"change_in_formation_energy_meV": [116, 0, -76], "mean_distance_from_Y_to_its_6_nearest_O_Å": [2.218, 2.229, 2.241], "mean_distance_from_Mg_to_its_6_nearest_O_Å": [2.132, 2.147, 2.164]}, "charge_-3": {"change_in_formation_energy_meV": [175, 0, -135], "mean_distance_from_Mg_to_its_5_nearest_O_Å": [2.122, 2.13, 2.14], "mean_distance_from_Y_to_its_7_nearest_O_Å": [2.254, 2.264, 2.276]}, "(0/-1)_between_different_centres_above_the_valence_band_eV": [1.12, 1.122, 1.147], "(-1/-3)_between_different_centres_above_the_valence_band_eV": [1.657, 1.628, 1.598]}, "biaxial_strain_on_(0 0 1)": {"strain_%": [-2.0, -1.0, 0.0, 1.0, 2.0], "stress_GPa": [-8.19, -4.09, 0.0, 3.97, 7.74], "volume_change_per_unit_strain": 1.05, "band_gap_eV": [5.553, 5.396, 5.296, 5.226, 5.17], "rise_of_the_valence_top_beyond_its_mean_slope_meV": [-42, -12, 0, -10, -36], "charge_0": {"change_in_formation_energy_meV": [124, 76, 0, -98, -217], "mean_distance_from_Mg_to_its_3_nearest_O_Å": [2.009, 2.022, 2.03, 2.037, 2.042], "mean_distance_from_Y_to_its_7_nearest_O_Å": [2.276, 2.274, 2.276, 2.283, 2.292]}, "charge_-1": {"change_in_formation_energy_meV": [285, 143, 0, -150, -308], "mean_distance_from_Y_to_its_6_nearest_O_Å": [2.21, 2.219, 2.229, 2.241, 2.254], "mean_distance_from_Mg_to_its_6_nearest_O_Å": [2.111, 2.128, 2.147, 2.167, 2.188]}, "charge_-3": {"change_in_formation_energy_meV": [550, 264, 0, -225, -422], "mean_distance_from_Mg_to_its_5_nearest_O_Å": [2.097, 2.113, 2.13, 2.145, 2.159], "mean_distance_from_Y_to_its_7_nearest_O_Å": [2.25, 2.256, 2.264, 2.273, 2.282]}, "(0/-1)_between_different_centres_above_the_valence_band_eV": [1.282, 1.189, 1.122, 1.07, 1.031], "(-1/-3)_between_different_centres_above_the_valence_band_eV": [1.761, 1.688, 1.628, 1.591, 1.571]}, "uniaxial_stress_along_[1 0 0]": {"strain_%": [-1.0, 0.0, 1.0], "stress_GPa": [-2.3, 0.0, 2.43], "volume_change_per_unit_strain": 0.47, "band_gap_eV": [5.296, 5.296, 5.285], "charge_0": {"change_in_formation_energy_meV": [68, 0, -66], "mean_distance_from_Mg_to_its_3_nearest_O_Å": [2.027, 2.03, 2.033], "mean_distance_from_Y_to_its_7_nearest_O_Å": [2.274, 2.276, 2.277]}, "charge_-1": {"change_in_formation_energy_meV": [125, 0, -121], "mean_distance_from_Y_to_its_6_nearest_O_Å": [2.224, 2.229, 2.235], "mean_distance_from_Mg_to_its_6_nearest_O_Å": [2.141, 2.147, 2.155]}, "charge_-3": {"change_in_formation_energy_meV": [157, 0, -154], "mean_distance_from_Mg_to_its_5_nearest_O_Å": [2.127, 2.13, 2.134], "mean_distance_from_Y_to_its_7_nearest_O_Å": [2.262, 2.264, 2.267]}, "(0/-1)_between_different_centres_above_the_valence_band_eV": [1.178, 1.122, 1.067], "(-1/-3)_between_different_centres_above_the_valence_band_eV": [1.644, 1.628, 1.611]}}, "run_times": ["HSE06 relaxation and search for lower states of the perfect supercell, in the DFT code (144 atoms): 37 s on one H200.", "HSE06 relaxation and search for lower states, in the DFT code, 3 runs (144 atoms): 42 to 48 s each on one H100.", "HSE06 relaxations and searches for lower states under strain of the perfect supercell, in the DFT code, 2 runs (144 atoms): 54 to 107 s each on one H100.", "HSE06 relaxations and searches for lower states under strain of the perfect supercell, in the DFT code (144 atoms): 51 s on one H200.", "HSE06 relaxations and searches for lower states under strain, in the DFT code, 3 runs (144 atoms): 210 to 277 s each on one H100.", "DD-r²SCAN relaxation and search for lower states of the perfect supercell, in the DFT code (144 atoms): 49 s on one H200.", "DD-r²SCAN relaxation and search for lower states, in the DFT code, 3 runs (144 atoms): 44 to 64 s each on one H100.", "r²SCAN relaxation and search for lower states of the perfect supercell, in the DFT code (144 atoms): 147 s on 8 vCPUs (AMD EPYC).", "r²SCAN relaxation and search for lower states, in the DFT code, 3 runs (144 atoms): 252 to 467 s each on 8 vCPUs (AMD EPYC 9755)."]}